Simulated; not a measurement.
{"formula": "CsH2Br3", "space_group": "C2/c", "property": "effective masses", "method": {"name": "r²SCAN+rVV10 without spin–orbit coupling or phonons, as the bare bands' conductivity masses, averaged over each edge's carriers at 300 K", "program": "Our DFT code and BoltzTraP2 26.3.1", "known_error": "In our tests against HSE06 with spin–orbit coupling, r²SCAN's mean masses were 8% off for the electrons of 12 semiconductors and 13% off for the holes of nine, which were mostly too light."}, "notes": ["A carrier's mass is the harmonic mean over directions.", "The distance to the next band is the least at one k-point, among the states within 0.1 eV of the edge.", "The remaining notes are on the crystal's structure and ground state.", "The gap of a halide in r²SCAN+rVV10 is typically 25 to 35% too narrow, by our tests."], "caution": "The crystal's structure or ground state is in some doubt; see the notes after the results.", "values": {"electron_mass_mₑ": 0.38, "electron_masses_by_direction_mₑ": {"at 3° from a": 0.31, "along b": 0.38, "at 3° from the normal to the ab plane": 0.51}, "electron_density_of_states_mass_mₑ": 0.38, "effective_density_of_conduction_states_at_300_K_per_cm3": 5.8e+18, "conduction_bottom_at": "Γ", "distance_to_the_next_conduction_band_eV": 0.45, "hole_mass_mₑ": 3.0, "hole_masses_by_direction_mₑ": {"at 8° from the normal to the ab plane": 1.8, "at 8° from a": 3.9, "along b": 5.5}, "hole_density_of_states_mass_mₑ": 3.3, "effective_density_of_valence_states_at_300_K_per_cm3": 1.5e+20, "valence_top_at": "Γ", "distance_to_the_next_valence_band_eV": 0.08}, "structure": {"cell": {"a": 11.903, "b": 8.458, "c": 7.707, "beta": 122.96}, "sites": [["Cs", "4e", 0, 0.2122, 0.25], ["H", "8f", 0.126, 0.3649, 0.7519], ["Br", "4e", 0, 0.7876, 0.25], ["Br", "8f", 0.2094, 0.4822, 0.7153]], "relaxed_in": "r²SCAN+rVV10", "starting_structure": "a guess, made by putting other elements into another crystal's structure, and relaxing or resizing it with learned potentials"}, "ground_state": {"method": "r²SCAN+rVV10", "program": "our DFT code", "energy_above_hull_meV_per_atom": 0, "magnetic_order": "none"}, "repeats": [{"of": "a calculation of effective masses", "report": ["Carrier masses, on the structure that our DFT code relaxed, by BoltzTraP2 on VASP's bands in r²SCAN+rVV10 without spin–orbit coupling, whose gap is 5.08 eV. They are averaged over the carriers in all of a band edge's valleys at 300 K, with one relaxation time.", "Electrons, whose edge lies at Γ: 0.31 mₑ at 3° from a, 0.38 along b and 0.51 at 3° from the normal to the ab plane, with a harmonic mean of 0.38. Their density-of-states mass, with all bands and valleys, is 0.38 mₑ. At the edge's own wavevector, the next band lies 0.56 eV higher. Among the states within 0.1 eV of the edge, that vertical distance falls to about 0.46 eV.", "Holes, whose edge lies at Γ: 1.77 mₑ at 8° from the normal to the ab plane, 3.95 at 8° from a and 5.50 along b, with a harmonic mean of 3.00. Their density-of-states mass, with all bands and valleys, is 3.34 mₑ. At the edge's own wavevector, the next band lies 0.14 eV lower. Among the states within 0.1 eV of the edge, that vertical distance falls to about 0.08 eV.", "Each run chooses its own uniform k-mesh, which here has 180 points, so part of any difference from another run may be the mesh's."], "run_times": {"this_calculation": ["BoltzTraP2, band interpolation and Boltzmann transport (12 atoms, 8 bands, 702 irreducible k-points): 23 s on 4 vCPUs (AMD EPYC)."]}}], "notes_on_the_results": {"notes": ["The remaining notes are on the crystal's structure and ground state.", "The crystal's relaxation moved far from the starting structure."]}, "run_times": {"this_property": ["Our DFT code, r²SCAN+rVV10 single point with band energies, 6 runs (12 atoms, 36 k-points): from 5 s (bands at 55 k-points) to 10 s (bands at 320 k-points) on 16 vCPUs (AMD EPYC), summing to 46 s.", "BoltzTraP2, band interpolation and Boltzmann transport (12 atoms, 8 bands, 697 irreducible k-points): 20 s on 4 vCPUs (AMD EPYC).", "Together these used 14 vCPU-minutes."]}}